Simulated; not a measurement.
{"subject": "Diffusion of Al along the coincidence interface of Cu(111) with C-terminated 3C-SiC(-1-1-1)", "series": ["Solutes and the host's own atoms diffusing along the coincidence interface of Cu(111) with C-terminated 3C-SiC(-1-1-1), in which the moving element changes", "Diffusion of Al along interfaces of Cu (fcc), in which the liner or cap changes"], "method": "Plane-wave PAW r²SCAN, at a cutoff of 450 eV, with no spin–orbit coupling, zero-point energy, tunnelling or entropy. The periodic cell has 163 sites and one defect, 9.1 Å from its images. Its size is fixed, as are the atoms at its second interface, 14.4 Å away through the Cu and 10.3 Å on the other side. The perfect crystal's cell has 108 sites, and meshes that are about as dense. A learned potential proposed the defect's forms and the hops between them, some of several atoms at once, from 4.5 Å into the Cu, where heights are negative, to 1.0 Å beyond the interface. The guest wasn't tried on the sites of the SiC or inside that, where it may lie lower. An optimiser of ours then relaxed on r²SCAN's forces the forms that might be lowest, and the forms and saddles of the lowest routes, aiming at 0.03 eV/Å, on 6 k-points and with a Gaussian smearing of 0.25 eV. Those runs had no spin. It passed by those of the host's hops that the potential, corrected by the case's DFT results, put about 0.3 eV or more under their route's top. Hops in which atoms pass from site to site in a ring round the cell were left out. Each relaxed hop was traced from end to end, in steps that move no atom by more than about 1 Å, so a short one may have no points but its ends and its top. No frequencies were calculated. Each energy is a single point on 34 k-points, with a search for lower electronic states, extrapolated from a smearing of 0.15 eV. There the program solves a few k-points and interpolates to the rest, and the search's trials take a coarser mesh. The other methods are such single points on r²SCAN's deciding structures, on 34 k-points, scaled to their own volume of Cu: PBEsol (390 eV, lengths × 0.9964) and RPBE (390 eV, lengths × 1.0269). Lengths, charges and moments are r²SCAN's. A route is a chain of hops that carries Al on without end, at least partly along the named direction, and its migration barrier is its highest point over that defect's lowest form. A guest and its vacancy or extra atom travel together, within about half the cell's width, so routes on which they part are left out. Each activation energy counts from the lowest state in its own cell, so where the interface binds the mover it can have a higher one than the crystal and still carry more. An activation energy adds the cost of forming that defect from the lowest state of Al in the same cell, with the host's atoms taken from or given to the perfect crystal.", "known_errors": "In random cases without a gap, a second search, twice as hard and on another potential, changed the easiest direction's value by 0.03 eV on average (2% of the mean value), and by over 0.1 eV in 4 of 32, and the other direction's by 0.02 eV on average (1% of the mean value), and by over 0.1 eV in 3 of 32. In tests, mostly of metals' grain boundaries, a new search in a cell of about twice the area changed the easiest direction's value by 0.15 eV on average (8% of the mean value), and by over 0.1 eV in 7 of 12, and the other direction's by 0.13 eV on average (6% of the mean value), and by over 0.1 eV in 3 of 11. One ordered boundary or interface at 0 K isn't a real one, which is more disordered and has many routes.", "lab_check": "This sort missed its lab check, of activation energies along wires' interfaces. Differences between liners or caps were off by 0.39 eV, or 128% of their measured size. Real liners and caps are often amorphous, and ours are crystals.", "clean_interface": {"method": "r²SCAN", "surface_cells_of_wire_and_partner": [13, 9], "angle_between_their_shortest_lattice_vectors_deg": 13.9, "wire_strain_percent": 0, "partner_principal_strains_percent": [-1.4, -1.4], "wire_thickness_A": 14.4, "partner_thickness_A": 10.3, "wire_atoms_in_a_full_layer": 13, "wire_atoms_added_at_the_interface": 0, "wires_outer_layers": [{"atoms": 13, "spacing_from_the_partners_first_layer_A": 1.86}], "pairs_across_the_interface": {"Cu-C": {"shortest_A": 1.98, "within_2.5_A": {"pairs_per_nm2": 26.4, "mean_A": 2.25}}, "Cu-Si": {"shortest_A": 2.51, "within_2.92_A": {"pairs_per_nm2": 16.7, "mean_A": 2.69}}}, "work_of_separation_J_m2": 3.07, "work_of_parting_one_layer_within_the_wire_J_m2": 3.39, "found_by": "learned potentials' searches over translations and the number of the wire's atoms, with the lowest forms relaxed in r²SCAN. The orientation and termination were chosen, and the interface was kept sharp."}, "in_the_perfect_crystal": [{"defect": "Al on a site", "searched": {"PET-MAD": {"starts": 5, "forms": 1}, "r²SCAN": {"forms": 1}}, "forms": [{"form": "A", "Al": {"neighbours_A": {"Cu": [2.54, 2.54, 2.54, 2.54, 2.54, 2.54, 2.54, 2.55, 2.55, 2.55, 2.55, 2.55]}, "next_atom_beyond_those_A": 3.58, "Voronoi_volume_A3": 11.7, "from_the_nearest_Cu_site_A": 0.0, "Bader_charge_e": 1.75}, "over_the_lowest_form_eV": {"r²SCAN": 0.0}}], "lowest_form_over_the_lowest_state_of_Al_here_eV": {"r²SCAN": 0.0, "PBEsol": 0.0, "RPBE": 0.0}}, {"defect": "Al in place of Cu, with one Cu vacancy", "searched": {"PET-MAD": {"starts": 20, "forms": 8, "paths": 22}, "r²SCAN": {"forms": 8, "paths": 2, "further_tops_looked_at": 5}}, "forms": [{"form": "A", "Al": {"neighbours_A": {"Cu": [2.51, 2.51, 2.51, 2.51, 2.53, 2.53, 2.57, 2.57, 2.57, 2.57, 2.6]}, "next_atom_beyond_those_A": 3.49, "Voronoi_volume_A3": 12.6, "from_the_nearest_Cu_site_A": 0.07, "Bader_charge_e": 1.7}, "emptiest_Cu_site_before_it_was_emptied": {"neighbours_A": {"Cu": [2.53, 2.53, 2.53, 2.53, 2.53, 2.53, 2.53, 2.53, 2.53, 2.53, 2.53, 2.53]}, "next_atom_beyond_those_A": 3.58, "Voronoi_volume_A3": 11.4}, "nearest_atom_to_that_site_now_A": 2.46, "Al_to_that_A": 2.46, "over_the_lowest_form_eV": {"r²SCAN": 0.0}}, {"form": "B", "Al": {"neighbours_A": {"Cu": [2.54, 2.54, 2.54, 2.54, 2.54, 2.54, 2.54, 2.54, 2.55, 2.55, 2.55, 2.55]}, "next_atom_beyond_those_A": 3.58, "Voronoi_volume_A3": 11.6, "from_the_nearest_Cu_site_A": 0.02, "Bader_charge_e": 1.76}, "emptiest_Cu_site_before_it_was_emptied": {"neighbours_A": {"Cu": [2.53, 2.53, 2.53, 2.53, 2.53, 2.53, 2.53, 2.53, 2.53, 2.53, 2.53, 2.53]}, "next_atom_beyond_those_A": 3.58, "Voronoi_volume_A3": 11.4}, "nearest_atom_to_that_site_now_A": 2.49, "Al_to_that_A": 3.56, "over_the_lowest_form_eV": {"r²SCAN": 0.02}}], "lowest_form_over_the_lowest_state_of_Al_here_eV": {"r²SCAN": 1.13, "PBEsol": 1.2, "RPBE": 0.98}, "main_hops": [{"hop": 1, "between_forms": ["A", "A"], "atoms_that_move_A": [["Al", 2.38]], "Al_at_the_top": {"neighbours_A": {"Cu": [2.35, 2.35, 2.35, 2.35, 2.73, 2.73, 2.73, 2.73]}, "next_atom_beyond_those_A": 3.31, "Voronoi_volume_A3": 14.5, "Bader_charge_e": 1.72}, "top_over_its_two_ends_eV": {"r²SCAN": [0.68, 0.68]}, "top_over_the_lowest_form_eV": {"r²SCAN": 0.68}}, {"hop": 2, "between_forms": ["A", "B"], "atoms_that_move_A": [["Cu", 2.46]], "Cu_at_the_top": {"neighbours_A": {"Cu": [2.33, 2.34, 2.35, 2.35, 2.7, 2.72, 2.74], "Al": [2.7]}, "next_atom_beyond_those_A": 3.3, "Voronoi_volume_A3": 14.4, "Bader_charge_e": 0.02}, "top_over_its_two_ends_eV": {"r²SCAN": [0.76, 0.74]}, "top_over_the_lowest_form_eV": {"r²SCAN": 0.76}}], "lowest_route_in_any_direction": {"hops_in_a_repeat": 7, "repeat_A": 2.53, "highest_hop": 2, "migration_barrier_eV": {"r²SCAN": 0.76, "PBEsol": 0.78, "RPBE": 0.65}}}, {"defect": "Al as an interstitial, or on a site beside an interstitial Cu atom", "not_calculated": "The learned potential put this defect's forms, and any routes that it found, over 1 eV above another's."}], "at_the_interface": [{"defect": "Al on a site", "searched": {"PET-MAD": {"starts": 26, "forms": 10}, "r²SCAN": {"forms": 5}}, "forms": [{"form": "A", "Al": {"height_A": -0.58, "neighbours_A": {"C": [2.18, 2.22, 2.44], "Cu": [2.45, 2.48, 2.54, 2.61, 2.62, 2.72], "Si": [2.68]}, "next_atom_beyond_those_A": 2.77, "Voronoi_volume_A3": 11.3, "from_the_nearest_Cu_site_A": 0.4, "Bader_charge_e": 2.05}, "over_the_lowest_form_eV": {"r²SCAN": 0.0}}, {"form": "B", "Al": {"height_A": -0.96, "neighbours_A": {"C": [1.97]}, "next_atom_beyond_those_A": 2.53, "Voronoi_volume_A3": 11.6, "from_the_nearest_Cu_site_A": 0.04, "Bader_charge_e": 1.9}, "over_the_lowest_form_eV": {"r²SCAN": 0.02}}], "lowest_form_over_the_lowest_state_of_Al_here_eV": {"r²SCAN": 0.0, "PBEsol": 0.0, "RPBE": 0.0}}, {"defect": "Al in place of Cu, with one Cu vacancy", "searched": {"PET-MAD": {"starts": 240, "forms": 211, "paths": 162}, "r²SCAN": {"forms": 15, "paths": 12, "further_tops_looked_at": 1}}, "forms": [{"form": "A", "Al": {"height_A": -0.51, "neighbours_A": {"C": [2.14, 2.18, 2.33], "Cu": [2.42, 2.44, 2.64, 2.7], "Si": [2.66]}, "next_atom_beyond_those_A": 2.76, "Voronoi_volume_A3": 12.2, "from_the_nearest_Cu_site_A": 0.49, "Bader_charge_e": 2.06}, "emptiest_Cu_site_before_it_was_emptied": {"height_A": -0.91, "neighbours_A": {"C": [2.29, 2.49, 2.94], "Cu": [2.43, 2.47, 2.47, 2.52, 2.55, 2.56, 2.57, 2.57, 2.61], "Si": [2.51]}, "next_atom_beyond_those_A": 3.51, "Voronoi_volume_A3": 11.3}, "nearest_atom_to_that_site_now_A": 2.21, "Al_to_that_A": 2.35, "over_the_lowest_form_eV": {"r²SCAN": 0.0}}, {"form": "B", "Al": {"height_A": -0.67, "neighbours_A": {"C": [2.11, 2.26], "Cu": [2.45, 2.47, 2.54, 2.66, 2.67, 2.68, 2.72, 2.73], "Si": [2.6]}, "next_atom_beyond_those_A": 2.74, "Voronoi_volume_A3": 12.0, "from_the_nearest_Cu_site_A": 0.2, "Bader_charge_e": 1.99}, "emptiest_Cu_site_before_it_was_emptied": {"height_A": -0.87, "neighbours_A": {"C": [2.27, 2.46, 2.89], "Cu": [2.42, 2.49, 2.49, 2.54, 2.56, 2.57, 2.58, 2.6, 2.61], "Si": [2.71]}, "next_atom_beyond_those_A": 3.08, "Voronoi_volume_A3": 11.4}, "nearest_atom_to_that_site_now_A": 2.2, "Al_to_that_A": 2.54, "over_the_lowest_form_eV": {"r²SCAN": 0.09}}, {"form": "C", "Al": {"height_A": -0.95, "neighbours_A": {"C": [1.98]}, "next_atom_beyond_those_A": 2.45, "Voronoi_volume_A3": 12.9, "from_the_nearest_Cu_site_A": 0.14, "Bader_charge_e": 1.9}, "emptiest_Cu_site_before_it_was_emptied": {"height_A": -0.87, "neighbours_A": {"C": [2.27, 2.46, 2.89], "Cu": [2.42, 2.49, 2.49, 2.54, 2.56, 2.57, 2.58, 2.6, 2.61], "Si": [2.71]}, "next_atom_beyond_those_A": 3.08, "Voronoi_volume_A3": 11.4}, "nearest_atom_to_that_site_now_A": 2.29, "Al_to_that_A": 2.3, "over_the_lowest_form_eV": {"r²SCAN": 0.15}}, {"form": "D", "Al": {"height_A": -0.78, "neighbours_A": {"C": [2.09, 2.39], "Cu": [2.4, 2.49, 2.51, 2.56, 2.62, 2.68, 2.73], "Si": [2.59]}, "next_atom_beyond_those_A": 2.86, "Voronoi_volume_A3": 12.5, "from_the_nearest_Cu_site_A": 0.57, "Bader_charge_e": 1.95}, "emptiest_Cu_site_before_it_was_emptied": {"height_A": -0.91, "neighbours_A": {"C": [2.29, 2.49, 2.94], "Cu": [2.43, 2.47, 2.47, 2.52, 2.55, 2.56, 2.57, 2.57, 2.61], "Si": [2.51]}, "next_atom_beyond_those_A": 3.51, "Voronoi_volume_A3": 11.3}, "nearest_atom_to_that_site_now_A": 2.07, "Al_to_that_A": 2.07, "over_the_lowest_form_eV": {"r²SCAN": 0.24}}, {"form": "E", "Al": {"height_A": -0.77, "neighbours_A": {"C": [2.23, 2.24], "Cu": [2.4, 2.51, 2.53, 2.58, 2.62, 2.62, 2.63, 2.69], "Si": [2.5]}, "next_atom_beyond_those_A": 2.9, "Voronoi_volume_A3": 11.6, "from_the_nearest_Cu_site_A": 0.23, "Bader_charge_e": 1.98}, "emptiest_Cu_site_before_it_was_emptied": {"height_A": -0.87, "neighbours_A": {"C": [2.27, 2.46, 2.89], "Cu": [2.42, 2.49, 2.49, 2.54, 2.56, 2.57, 2.58, 2.6, 2.61], "Si": [2.71]}, "next_atom_beyond_those_A": 3.08, "Voronoi_volume_A3": 11.4}, "nearest_atom_to_that_site_now_A": 2.2, "Al_to_that_A": 4.26, "over_the_lowest_form_eV": {"r²SCAN": 0.34}}, {"form": "F", "Al": {"height_A": -0.95, "neighbours_A": {"C": [1.98]}, "next_atom_beyond_those_A": 2.47, "Voronoi_volume_A3": 11.8, "from_the_nearest_Cu_site_A": 0.34, "Bader_charge_e": 1.9}, "emptiest_Cu_site_before_it_was_emptied": {"height_A": -0.96, "neighbours_A": {"C": [2.04], "Cu": [2.43, 2.46, 2.53, 2.54, 2.54, 2.54, 2.55, 2.55, 2.6]}, "next_atom_beyond_those_A": 2.83, "Voronoi_volume_A3": 11.3}, "nearest_atom_to_that_site_now_A": 1.63, "Al_to_that_A": 3.96, "host_atoms_well_off_their_sites": 1, "over_the_lowest_form_eV": {"r²SCAN": 0.53}}], "lowest_form_over_the_lowest_state_of_Al_here_eV": {"r²SCAN": 0.29, "PBEsol": 0.44, "RPBE": 0.3}, "main_hops": [{"hop": 1, "between_forms": ["D", "E"], "atoms_that_move_A": [["Al", 1.91], ["Cu", 1.89]], "Al_at_the_top": {"height_A": -0.44, "neighbours_A": {"C": [2.08, 2.19, 2.27], "Cu": [2.38, 2.42, 2.52, 2.66], "Si": [2.64]}, "next_atom_beyond_those_A": 2.7, "Voronoi_volume_A3": 12.4, "Bader_charge_e": 2.13}, "top_over_its_two_ends_eV": {"r²SCAN": [0.37, 0.26]}, "top_over_the_lowest_form_eV": {"r²SCAN": 0.61}}, {"hop": 2, "between_forms": ["D", "one that isn't listed"], "atoms_that_move_A": [["Cu", 2.23]], "Cu_at_the_top": {"height_A": -0.95, "neighbours_A": {"C": [2.02], "Cu": [2.31, 2.32, 2.35]}, "next_atom_beyond_those_A": 2.64, "Voronoi_volume_A3": 13.8, "Bader_charge_e": 0.25}, "top_over_the_lowest_form_eV": {"r²SCAN": 0.64}}, {"hop": 3, "between_forms": ["one that isn't listed", "one that isn't listed"], "atoms_that_move_A": [["Cu", 2.77], ["Cu", 0.86]], "Cu_at_the_top": {"height_A": -0.99, "neighbours_A": {"C": [2.05], "Cu": [2.33, 2.42, 2.55, 2.65], "Al": [2.34]}, "next_atom_beyond_those_A": 2.91, "Voronoi_volume_A3": 13.8, "Bader_charge_e": 0.02}, "top_over_the_lowest_form_eV": {"r²SCAN": 0.65}}, {"hop": 4, "between_forms": ["E", "one that isn't listed"], "atoms_that_move_A": [["Cu", 2.67]], "Cu_at_the_top": {"height_A": -0.81, "neighbours_A": {"Cu": [2.26, 2.3, 2.43, 2.76, 2.8], "C": [2.27, 2.27], "Si": [2.53]}, "next_atom_beyond_those_A": 2.93, "Voronoi_volume_A3": 13.5, "Bader_charge_e": 0.3}, "top_over_the_lowest_form_eV": {"r²SCAN": 0.69}}, {"hop": 5, "between_forms": ["C", "F"], "atoms_that_move_A": [["Cu", 2.49], ["Cu", 0.85]], "Cu_at_the_top": {"height_A": -0.94, "neighbours_A": {"C": [2.04], "Cu": [2.32, 2.36, 2.44, 2.59]}, "next_atom_beyond_those_A": 2.73, "Voronoi_volume_A3": 13.6, "Bader_charge_e": 0.22}, "top_over_its_two_ends_eV": {"r²SCAN": [0.57, 0.19]}, "top_over_the_lowest_form_eV": {"r²SCAN": 0.72}}], "lowest_route_along_[-101]": {"hops_in_a_repeat": 24, "repeat_A": {"[-101]": 2.53, "[1-21]": 8.76}, "highest_hop": 5, "migration_barrier_eV": {"r²SCAN": 0.72, "PBEsol": 0.78, "RPBE": 0.57}}, "lowest_route_along_[1-21]": {"hops_in_a_repeat": 24, "repeat_A": {"[-101]": 2.53, "[1-21]": 8.76}, "highest_hop": 5, "migration_barrier_eV": {"r²SCAN": 0.72, "PBEsol": 0.78, "RPBE": 0.57}}}, {"defect": "Al as an interstitial, or on a site beside an interstitial Cu atom", "not_calculated": "The learned potential put this defect's forms, and any routes that it found, over 1 eV above another's."}], "result": {"in the perfect crystal": {"carried_in_r²SCAN_by": "Al in place of Cu, with one Cu vacancy", "activation_energy_eV": {"r²SCAN": 1.88, "PBEsol": 1.98, "RPBE": 1.63}}, "along [-101]": {"carried_in_r²SCAN_by": "Al in place of Cu, with one Cu vacancy", "activation_energy_eV": {"r²SCAN": 1.01, "PBEsol": 1.21, "RPBE": 0.87}}, "along [1-21]": {"carried_in_r²SCAN_by": "Al in place of Cu, with one Cu vacancy", "activation_energy_eV": {"r²SCAN": 1.01, "PBEsol": 1.21, "RPBE": 0.87}}, "segregation_energy_eV_negative_if_bound": {"r²SCAN": -0.27, "PBEsol": -0.32, "RPBE": -0.27}, "easiest_top_over_the_lowest_state_in_the_perfect_crystal_eV": {"r²SCAN": 0.74, "PBEsol": 0.89, "RPBE": 0.6}, "easiest_direction_less_the_perfect_crystal_eV": {"r²SCAN": -0.87, "PBEsol": -0.77, "RPBE": -0.76}, "agreement": "The methods agree on the sign. In r²SCAN, PBEsol and RPBE the activation energy is lower along the interface. They span 0.11 eV, or 13% of the largest.", "with_the_segregation_energy_counted": {"about": "That difference plus the segregation energy is the change in the activation energy of the flux of Al, while it's dilute and in equilibrium with the perfect crystal. A strongly bound one soon fills its sites, and then gains less.", "easiest_direction_less_the_perfect_crystal_eV": {"r²SCAN": -1.15, "PBEsol": -1.09, "RPBE": -1.03}, "agreement": "The methods agree on the sign. In r²SCAN, PBEsol and RPBE that flux has a lower activation energy along the interface. They span 0.12 eV, or 10% of the largest."}, "log10_rates": {"about": "The common logarithm of (kT/h) exp(−E/kT), per second, with that activation energy as E. The prefactor is assumed, and entropies and correlation are left out, so it may be off by a few powers of ten.", "at_100_C": {"easiest direction": {"r²SCAN": -0.8, "PBEsol": -3.5, "RPBE": 1.1, "spread": 4.6}, "perfect crystal": {"r²SCAN": -12.5, "PBEsol": -13.9, "RPBE": -9.1, "spread": 4.8}}, "at_400_C": {"easiest direction": {"r²SCAN": 5.6, "PBEsol": 4.1, "RPBE": 6.6, "spread": 2.5}, "perfect crystal": {"r²SCAN": -0.9, "PBEsol": -1.7, "RPBE": 0.9, "spread": 2.6}}}}, "structures": {"of": "Al in place of Cu, with one Cu vacancy, at the interface, relaxed in r²SCAN", "cell_A": [[8.8487, 2.1895, 0.0], [-6.3205, 6.5684, 0.0], [0.0, 0.0, 24.6943]], "interface_at_z_A": 12.35, "symbols": "C C C C C C C C C Si Si Si Si Si Si Si Si Si Cu Cu Cu Cu Cu Cu Cu Cu Cu Cu Cu Cu Cu C C C C C C C C C Si Si Si Si Si Si Si Si Si C C C C C C C C C Si Si Si Si Si Si Si Si Si C C C C C C C C C Si Si Si Si Si Si Si Si Si Cu Cu Cu Cu Cu Cu Cu Cu Cu Cu Cu Cu Cu Cu Cu Cu Cu Cu Cu Cu Cu Cu Cu Cu Cu Cu Cu Cu Cu Cu Cu Cu Cu Cu Cu Cu Cu Cu Cu Cu Cu Cu Cu Cu Cu Cu Cu Cu Cu Cu Cu Cu Cu Cu Cu Cu Cu Cu Cu Cu Cu Cu Cu Cu Cu Cu Cu Cu Cu Cu Cu Cu Cu Cu Cu Cu Al", "lowest_form_A": [[4.63, 6.55, 20.83], [0.0, 0.0, 20.83], [1.68, 5.85, 20.83], [-2.1, 2.19, 20.83], [5.89, 1.47, 20.83], [-1.26, 5.11, 20.84], [3.79, 3.65, 20.83], [-3.38, 7.29, 20.83], [0.86, 2.93, 20.83], [-2.52, 3.89, 21.5], [-4.64, 6.06, 21.48], [3.36, 5.35, 21.5], [-0.4, 1.71, 21.48], [1.25, 7.56, 21.48], [0.43, 4.63, 21.5], [5.48, 3.18, 21.5], [-1.69, 6.81, 21.5], [2.54, 2.43, 21.5], [5.08, 4.35, 23.7], [3.79, 6.54, 23.66], [0.0, 0.0, 23.53], [-1.2, 2.2, 23.7], [-2.51, 4.33, 23.79], [-3.81, 6.51, 23.7], [1.3, 2.2, 23.66], [0.04, 4.42, 23.79], [-1.32, 6.58, 23.79], [3.76, 2.18, 23.7], [2.54, 4.41, 23.7], [1.23, 6.62, 23.7], [6.3, 2.21, 23.66], [-0.48, 8.06, 13.24], [3.78, 3.63, 13.24], [2.98, 0.77, 13.24], [1.67, 5.83, 13.28], [0.83, 2.91, 13.3], [-0.01, 0.0, 13.32], [-1.27, 5.07, 13.22], [6.72, 4.38, 13.28], [-4.21, 4.39, 13.29], [1.24, 7.55, 13.84], [5.49, 3.18, 13.93], [-1.66, 6.77, 13.85], [3.36, 5.36, 13.86], [2.48, 2.44, 13.93], [-4.63, 6.1, 13.86], [0.41, 4.62, 13.89], [-0.44, 1.7, 13.88], [-2.53, 3.89, 13.89], [5.47, 3.17, 15.8], [3.37, 5.35, 15.77], [2.52, 2.44, 15.8], [1.25, 7.54, 15.77], [0.41, 4.62, 15.79], [-0.43, 1.71, 15.79], [-1.68, 6.8, 15.76], [-2.53, 3.89, 15.8], [-4.63, 6.09, 15.77], [7.16, 2.67, 16.41], [5.05, 4.87, 16.42], [4.21, 1.94, 16.41], [2.94, 7.06, 16.39], [2.1, 4.14, 16.42], [1.25, 1.22, 16.42], [-0.0, 6.32, 16.41], [-0.85, 3.4, 16.42], [-2.95, 5.6, 16.41], [5.06, 4.86, 18.31], [2.95, 7.06, 18.29], [2.11, 4.14, 18.31], [7.16, 2.68, 18.31], [-0.01, 6.33, 18.31], [-0.84, 3.41, 18.32], [4.21, 1.94, 18.31], [-2.95, 5.59, 18.31], [1.26, 1.22, 18.31], [-2.1, 2.19, 18.94], [4.63, 6.57, 18.93], [3.79, 3.65, 18.94], [-0.0, -0.0, 18.93], [1.68, 5.85, 18.93], [0.85, 2.92, 18.94], [5.89, 1.46, 18.94], [-1.27, 5.11, 18.94], [-3.38, 7.29, 18.94], [6.34, 3.67, 1.1], [5.05, 5.83, 1.12], [-5.05, 5.83, 1.05], [0.03, 1.46, 1.06], [-1.23, 3.65, 1.12], [-2.52, 5.83, 1.12], [2.56, 1.45, 1.09], [1.3, 3.64, 1.11], [0.01, 5.86, 1.12], [5.08, 1.48, 1.12], [3.81, 3.65, 1.11], [2.53, 5.84, 1.09], [1.28, 8.05, 1.05], [7.62, 2.93, 3.14], [-2.5, 2.93, 3.17], [-3.77, 5.11, 3.16], [1.3, 0.73, 3.14], [0.04, 2.91, 3.16], [-1.23, 5.11, 3.18], [-2.49, 7.3, 3.17], [2.57, 2.91, 3.17], [1.3, 5.11, 3.17], [0.04, 7.32, 3.16], [5.1, 2.94, 3.18], [3.81, 5.11, 3.17], [2.56, 7.31, 3.14], [-2.48, 4.39, 5.23], [-3.74, 6.58, 5.22], [1.32, 2.18, 5.22], [0.05, 4.37, 5.23], [-1.2, 6.58, 5.23], [3.86, 2.19, 5.24], [2.58, 4.37, 5.24], [1.32, 6.57, 5.22], [6.38, 2.2, 5.23], [5.1, 4.39, 5.24], [3.84, 6.58, 5.22], [0.05, 0.01, 5.2], [-1.22, 2.19, 5.22], [-1.21, 3.65, 7.29], [-2.44, 5.86, 7.29], [2.61, 1.47, 7.29], [1.34, 3.63, 7.3], [0.09, 5.83, 7.29], [5.14, 1.47, 7.31], [3.86, 3.65, 7.32], [2.6, 5.83, 7.28], [1.34, 8.04, 7.27], [6.37, 3.67, 7.3], [5.11, 5.86, 7.29], [-4.99, 5.85, 7.26], [0.05, 1.47, 7.27], [0.04, 2.93, 9.35], [-1.16, 5.14, 9.35], [-2.39, 7.32, 9.4], [2.63, 2.88, 9.42], [1.37, 5.05, 9.36], [0.13, 7.26, 9.34], [5.14, 2.92, 9.43], [3.88, 5.12, 9.36], [2.63, 7.3, 9.33], [7.64, 2.93, 9.34], [-2.48, 2.98, 9.38], [-3.69, 5.18, 9.34], [1.32, 0.76, 9.32], [1.2, 2.31, 11.39], [0.02, 4.47, 11.44], [2.71, 4.33, 11.45], [1.49, 6.46, 11.37], [6.44, 2.01, 11.36], [5.19, 4.4, 11.48], [4.04, 6.63, 11.37], [0.06, 0.01, 11.34], [-1.29, 2.21, 11.39], [-2.36, 4.65, 11.44], [-3.75, 6.75, 11.33], [4.07, 2.04, 11.84]], "top_of_the_easiest_route_A": [[4.63, 6.55, 20.83], [0.0, 0.0, 20.83], [1.68, 5.85, 20.83], [-2.1, 2.19, 20.83], [5.89, 1.47, 20.83], [-1.26, 5.11, 20.84], [3.79, 3.65, 20.83], [-3.38, 7.29, 20.83], [0.86, 2.93, 20.83], [-2.52, 3.89, 21.5], [-4.64, 6.06, 21.48], [3.36, 5.35, 21.5], [-0.4, 1.71, 21.48], [1.25, 7.56, 21.48], [0.43, 4.63, 21.5], [5.48, 3.18, 21.5], [-1.69, 6.81, 21.5], [2.54, 2.43, 21.5], [5.08, 4.35, 23.7], [3.79, 6.54, 23.66], [0.0, 0.0, 23.53], [-1.2, 2.2, 23.7], [-2.51, 4.33, 23.79], [-3.81, 6.51, 23.7], [1.3, 2.2, 23.66], [0.04, 4.42, 23.79], [-1.32, 6.58, 23.79], [3.76, 2.18, 23.7], [2.54, 4.41, 23.7], [1.23, 6.62, 23.7], [6.3, 2.21, 23.66], [-0.37, 8.07, 13.33], [3.84, 3.68, 13.28], [3.0, 0.77, 13.25], [1.73, 5.92, 13.28], [0.88, 3.02, 13.26], [0.05, 0.06, 13.31], [-1.21, 5.16, 13.28], [6.79, 4.43, 13.31], [-4.17, 4.42, 13.25], [1.32, 7.62, 13.92], [5.52, 3.21, 13.88], [-1.65, 6.86, 13.9], [3.41, 5.38, 13.86], [2.56, 2.48, 13.85], [-4.6, 6.13, 13.88], [0.48, 4.68, 13.92], [-0.36, 1.77, 13.84], [-2.49, 3.94, 13.9], [5.51, 3.2, 15.79], [3.4, 5.38, 15.77], [2.56, 2.46, 15.77], [1.3, 7.58, 15.81], [0.45, 4.67, 15.81], [-0.38, 1.75, 15.77], [-1.66, 6.84, 15.8], [-2.5, 3.93, 15.8], [-4.6, 6.12, 15.79], [7.2, 2.72, 16.41], [5.08, 4.9, 16.41], [4.24, 1.98, 16.41], [2.98, 7.09, 16.41], [2.14, 4.17, 16.41], [1.29, 1.25, 16.4], [0.03, 6.37, 16.43], [-0.81, 3.44, 16.41], [-2.92, 5.63, 16.42], [5.08, 4.88, 18.31], [2.97, 7.07, 18.31], [2.13, 4.16, 18.31], [7.18, 2.7, 18.31], [0.01, 6.35, 18.32], [-0.82, 3.43, 18.31], [4.23, 1.97, 18.31], [-2.93, 5.61, 18.32], [1.28, 1.24, 18.3], [-2.09, 2.21, 18.93], [4.65, 6.58, 18.94], [3.81, 3.67, 18.94], [0.02, 0.02, 18.93], [1.7, 5.86, 18.93], [0.86, 2.94, 18.93], [5.91, 1.49, 18.94], [-1.25, 5.13, 18.94], [-3.36, 7.31, 18.93], [6.28, 3.61, 1.09], [4.99, 5.78, 1.1], [-5.12, 5.78, 1.05], [-0.03, 1.4, 1.05], [-1.3, 3.6, 1.12], [-2.58, 5.78, 1.12], [2.49, 1.4, 1.09], [1.23, 3.59, 1.11], [-0.06, 5.8, 1.13], [5.01, 1.43, 1.12], [3.74, 3.6, 1.11], [2.46, 5.79, 1.09], [1.21, 8.0, 1.06], [7.5, 2.83, 3.14], [-2.62, 2.83, 3.16], [-3.9, 5.01, 3.15], [1.17, 0.62, 3.13], [-0.08, 2.81, 3.16], [-1.36, 5.01, 3.18], [-2.62, 7.2, 3.16], [2.44, 2.81, 3.17], [1.17, 5.01, 3.17], [-0.09, 7.21, 3.16], [4.97, 2.84, 3.16], [3.68, 5.01, 3.16], [2.43, 7.21, 3.14], [-2.66, 4.23, 5.23], [-3.93, 6.42, 5.21], [1.13, 2.04, 5.22], [-0.14, 4.22, 5.23], [-1.4, 6.42, 5.22], [3.67, 2.05, 5.22], [2.39, 4.23, 5.23], [1.12, 6.43, 5.22], [6.19, 2.05, 5.22], [4.92, 4.25, 5.21], [3.64, 6.43, 5.22], [-0.14, -0.14, 5.22], [-1.4, 2.04, 5.22], [-1.44, 3.44, 7.31], [-2.7, 5.64, 7.29], [2.37, 1.25, 7.25], [1.09, 3.44, 7.29], [-0.18, 5.63, 7.28], [4.89, 1.27, 7.28], [3.63, 3.48, 7.27], [2.33, 5.66, 7.29], [1.08, 7.84, 7.28], [6.14, 3.47, 7.27], [4.86, 5.66, 7.29], [-5.24, 5.65, 7.28], [-0.18, 1.28, 7.3], [-0.19, 2.65, 9.48], [-1.51, 4.82, 9.36], [-2.71, 7.06, 9.35], [2.39, 2.66, 9.26], [1.03, 4.8, 9.37], [-0.21, 7.02, 9.33], [4.86, 2.69, 9.36], [3.51, 4.92, 9.35], [2.28, 7.1, 9.39], [7.36, 2.71, 9.33], [-2.81, 2.69, 9.34], [-4.04, 4.91, 9.36], [1.08, 0.53, 9.32], [1.68, 3.34, 11.41], [-0.52, 4.04, 11.54], [-1.51, 6.2, 11.41], [3.6, 1.83, 11.45], [6.1, 1.8, 11.36], [4.44, 4.07, 11.39], [3.52, 6.48, 11.46], [-0.2, -0.05, 11.35], [-1.8, 1.91, 11.37], [-2.98, 4.09, 11.43], [-4.03, 6.44, 11.41], [1.05, 6.13, 11.42]]}, "run_times": ["search for forms and paths on the learned potential PET-MAD, 14 runs (107 to 163 atoms): 2 to 5,005 s each on 8 vCPUs (AMD EPYC, Intel Xeon).", "search for forms and paths on the learned potential PET-MAD, 2 runs (162 to 164 atoms): 2,010 to 8,041 s each on 16 vCPUs (Intel Xeon).", "r²SCAN relaxations of forms, paths and saddles in the DFT code, 40 runs (107 to 163 atoms): 97 to 2,209 s each on 8 vCPUs (AMD EPYC, Intel Xeon).", "r²SCAN single point, with a search for lower electronic states, in the DFT code, 15 runs (107 to 163 atoms): 41 to 56 s each on one H100.", "PBEsol stresses of the perfect crystal, for its lattice, in the DFT code (1 atoms): 4 s on 16 vCPUs (AMD EPYC).", "PBEsol single point, with a search for lower electronic states, in the DFT code, 5 runs (162 to 163 atoms): 24 to 29 s each on one H100.", "RPBE stresses of the perfect crystal, for its lattice, in the DFT code (1 atoms): 5 s on 16 vCPUs (AMD EPYC).", "RPBE single point, with a search for lower electronic states, in the DFT code, 5 runs (162 to 163 atoms): 24 to 35 s each on one H100.", "PBEsol single point, with a search for lower electronic states, in the DFT code (163 atoms): 26 s on one H200.", "RPBE single point, with a search for lower electronic states, in the DFT code (163 atoms): 27 s on one H200.", "r²SCAN single point, with a search for lower electronic states, in the DFT code, 4 runs (107 to 108 atoms): 30 to 36 s each on one H200.", "PBEsol single point, with a search for lower electronic states, in the DFT code, 5 runs (107 to 108 atoms): 364 to 559 s each on 8 vCPUs (AMD EPYC).", "RPBE single point, with a search for lower electronic states, in the DFT code, 5 runs (107 to 108 atoms): 389 to 2,621 s each on 8 vCPUs (AMD EPYC, Intel Xeon).", "r²SCAN single point, with a search for lower electronic states, in the DFT code (108 atoms): 371 s on 16 vCPUs (AMD EPYC)."]}